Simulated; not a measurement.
{"formula": "YTi2Zn9", "space_group": "R-3m", "property": "magnetic ground state among collinear orders", "method": {"name": "r²SCAN", "program": "dft", "known_error": "On metals with no moment on V to Ni or in an f shell in our tests, it told rightly whether a magnet has a net moment or is an antiferromagnet in 4 of 7, gave moments to 7 of 18 that have no magnetic order, and made weak magnets' moments several times too large. Its competing phases and elements may have used any of our builds. Put on one zero, their energies agreed within 0.13 meV per atom in nine of ten, but about one magnetic run in fifty ended in another state."}, "notes": ["The moments are spins alone, and a site's is that within a sphere whose radius is about 0.4 of its atom's shortest bond.", "r²SCAN can give a metal moments that are too large, or that the real one lacks, and can choose the wrong order."], "caution": "Some of these results are doubtful; see the notes after them.", "structure": {"cell": {"a": 5.124, "c": 24.708}, "sites": [["Y", "3a", 0, 0, 0], ["Ti", "6c", 0, 0, 0.1474], ["Zn", "3b", 0, 0, 0.5], ["Zn", "6c", 0, 0, 0.3349], ["Zn", "18h", 0.1632, 0.8368, 0.2471]], "relaxed_in": "r²SCAN", "starting_structure": "a guess, made by putting other elements into a known structure and scaling its cell"}, "values": {"magnetic_order": "ferromagnetic", "kind_of_order_is_decided_in_this_method": true, "net_moment_μB_per_formula_unit": 2.95, "magnetisation_T": 0.18, "site_moments_μB": {"Y": 0.05, "Ti": 1.07}, "spin_polarisation_at_fermi_level_percent": -4, "list_of_orders": [{"order": "spins opposed in none of the Ti–Ti pairs at 3.11 Å and all at 7.28 Å", "energy_meV_per_magnetic_atom": -3.8}, {"order": "parallel spins", "energy_meV_per_magnetic_atom": 0}, {"order": "spins opposed in 1/6 of the Ti–Ti pairs at 3.11 Å and all at 7.28 Å", "energy_meV_per_magnetic_atom": 32}, {"order": "spins opposed in 1/3 of the Ti–Ti pairs at 3.11 Å and none at 7.28 Å", "energy_meV_per_magnetic_atom": 58}, {"order": "spins opposed in all of the Ti–Ti pairs at 3.11 Å and none at 7.28 Å (0.2 μB on Ti)", "energy_meV_per_magnetic_atom": 167}]}, "ground_state": {"method": "r²SCAN", "program": "dft", "energy_above_hull_meV_per_atom": 12}, "notes_on_the_results": {"notes": ["By their coarse meshes of k-points, the list's energies can be several meV off.", "The polarisation is averaged over about 0.1 eV, and is negative since it favours the minority spin.", "This is the lowest state found from ten collinear starts. The list's distances and energies, per Ti, are from rougher runs with fewer k-points, on the structure relaxed from parallel spins. With the two compared states relaxed and with the full k-points, the best other state lies 6.9 meV per Ti higher. The list leaves out further states, from +58 up."]}}